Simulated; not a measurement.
{"formula": "Rb2NaCmF6", "space_group": "I4/m", "property": "Bader charges", "method": {"name": "r²SCAN, with Bader's analysis of the density", "program": "our DFT code", "known_error": "In our tests on over 100 crystals, our DFT code's and VASP's mean charges of an element differed by 0.01 e in the median, and by about 0.3 e at most, in perchlorates, where our DFT code's match a calculation with all the electrons."}, "notes": ["A Bader charge is not an oxidation state: in a salt it's usually smaller, and in an alloy it also counts how the atoms share the space.", "Our own script averages the atoms' charges, and gives any maximum of the density on a bond between two like atoms of a non-metal or metalloid to those atoms.", "The values leave out spin–orbit coupling.", "The remaining notes are on the crystal's structure and ground state.", "Nearly all the compounds of Cm from which the hull is built are copies of like elements' compounds, so a missing competing phase is likelier than usual.", "The gap of a halide in r²SCAN is typically 25 to 35% too narrow, by our tests.", "With spin–orbit coupling a gap in r²SCAN is usually too narrow, so it needn't be nearer the real one than the gap without.", "r²SCAN can choose the wrong magnetic order, or give one to a crystal that really has none."], "caution": "The crystal's structure or ground state is in some doubt; see the notes after the results.", "values": {"mean_charges_e": {"Rb": 0.9, "Na": 0.9, "Cm": 2.25, "F": -0.83}, "mean_basin_volumes_Å3": {"Rb": 26.1, "Na": 7.9, "Cm": 17.3, "F": 17.2}}, "structure": {"cell": {"a": 6.299, "c": 9.123}, "sites": [["Rb", "4d", 0, 0.5, 0.25], ["Na", "2a", 0, 0, 0], ["Cm", "2b", 0, 0, 0.5], ["F", "4e", 0, 0, 0.2514], ["F", "8h", 0.2002, 0.3015, 0]], "relaxed_in": "r²SCAN", "starting_structure": "a guess, made by putting other elements into another crystal's structure, with its cell estimated from like compounds, by learned potentials and a fit to DFT's volumes"}, "ground_state": {"method": "r²SCAN", "program": "our DFT code", "energy_above_hull_meV_per_atom": 40, "magnetic_order": "ferromagnetic", "kind_of_order_is_decided_in_this_method": false}, "notes_on_the_results": {"notes": ["The remaining notes are on the crystal's structure and ground state.", "The magnetic order is undecided, since the lowest states are too close to rank with confidence."]}, "run_times": {"this_property": ["Our DFT code, r²SCAN single point with Bader charges (10 atoms, 200 k-points, spin-polarised): 57 s on 4 vCPUs (Intel Xeon)."]}}